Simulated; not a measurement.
{"material": "Pn-3m Ag₂O(110) on P2₁2₁2₁ Ag₂SiO₃(001)", "family": "junctions of semiconductors and insulators", "design": {"substrate": "Ag2SiO3", "film": "Ag2O", "fit": 1}, "method": "One abrupt interface between two stoichiometric slabs in vacuum, at 0 K, with the film strained to the substrate. Indices are on the axes of each space group's standard setting. Each crystal was relaxed beforehand in r²SCAN+rVV10 in VASP. The learned potential PET-MAD ranked its faces and endings, and with D3 chose the arrangement, and but for magnetic metals and some other magnets set the film's thinning and inner displacements and each slab's far face, which DFT holds as they are. r²SCAN+rVV10 in our DFT code (PAW, 480 eV, dipole correction) relaxed up to 6 Å on each side of the interface, and the same atoms of each slab alone, for up to three pairs of endings. The values are those of the pair with the highest work of separation less the cost of its two cuts, which is the potential's less what the bare slabs gain in DFT. Band edges are those of the unstrained bulk crystals in HSE06, plus any spin–orbit shift from r²SCAN in VASP, lined up by the atoms' potentials in each slab's middle, and followed to the interface along any field there.", "check_against_measurements": {"summary": "The valence offsets were compared with published measurements on 103 pairs, whatever face was measured, and the conduction offsets on 40, many of them derived from measured gaps. They were 0.91 and 0.93 eV off (root mean square). Half of the valence offsets were within 0.38 eV, but 19 missed by over 1 eV, and the worst by 3.9 eV. Sorted afterwards, those with a face that is said to be made neutral by a partly filled plane, or with a warning of a field, did no better than predicting no change, and those with a gap of over 6 eV were about 1.2 eV off. The work and the dipole are unchecked. About a fifth of the library was added after this comparison: most of its magnets, ordered alloys and semimetals, every crystal of over 24 atoms, and those with Pr, Nd or a noble gas.", "properties": {"valence offset": {"bar": "missed, with a mean error in a change of 0.92 eV, against a bar of 0.35 and 1.76 for predicting no change", "least_change_taken_as_resolved": "0.95 eV"}, "conduction offset": {"bar": "missed, with a mean error in a change of 0.70 eV, against a bar of 0.35 and 1.42 for predicting no change", "least_change_taken_as_resolved": "0.95 eV"}}}, "warnings": ["Nothing tests how far the two crystals would react in time, or whether this interface could be grown. Other faces, endings or oxygen contents can give very different values."], "caution": "Some of these results are doubtful; see the notes after them.", "substrate": {"formula": "Ag2SiO3", "space_group": "P2_12_12_1", "lattice_lengths_A": [4.551, 6.998, 9.953], "face": "(001)", "cells_in_the_ending": 1, "outer_planes_before_relaxing": "Ag, O at 0.7 Å, Ag at 1.6 Å, SiO₂ at 2.3 Å", "on_the_relaxed_bare_face": "each element's outermost atom lies at a depth of 0.0 Å for Ag, 0.4 Å for O and 1.9 Å for Si", "hse06_gap_eV": 2.02, "r2scan_rvv10_gap_without_spin_orbit_coupling_eV": 0.99, "spin_orbit_coupling_included": true, "bare_ionisation_energy_eV": 6.03, "bare_electron_affinity_eV": 4.01}, "film": {"formula": "Ag2O", "space_group": "Pn-3m", "lattice_lengths_A": [4.729, 4.729, 4.729], "face": "(110)", "cells_in_the_ending": 1, "outer_planes_before_relaxing": "Ag, Ag₂O₂ at 1.7 Å (the cut goes through a plane of Ag₂, and leaves it partly filled, with Ag)", "on_the_relaxed_bare_face": "each element's outermost atom lies at a depth of 0.0 Å for Ag and 0.5 Å for O", "note": "The lattice lengths are the unstrained crystal's, and the bare levels the strained film's.", "hse06_gap_eV": 1.03, "r2scan_rvv10_gap_without_spin_orbit_coupling_eV": 0.24, "spin_orbit_coupling_included": true, "bare_ionisation_energy_eV": 5.17, "bare_electron_affinity_eV": 4.14}, "fit": "1 cell of Ag₂O(110) on 1 of Ag₂SiO₃(001), with [001] along [100], in 31.8 Å² and 102 atoms; the film is strained by +4.6% and −3.8% in the plane and −1.1% along its normal", "values": {"valence_offset_eV": 0.79, "conduction_offset_eV": -0.2, "work_of_separation_J_per_m2": 1.54, "shortest_distance_across_A": 2.22, "interface_dipole_eV": -0.07, "alignment": "straddling (type I), with the lower conduction edge in Ag₂O and the higher valence edge in Ag₂O"}, "standard_errors": {}, "definitions": {"valence_offset_eV": "The film's valence edge less the substrate's.", "conduction_offset_eV": "The film's conduction edge less the substrate's.", "work_of_separation_J_per_m2": "The energy to part the interface into two relaxed slabs, with the film still strained.", "shortest_distance_across_A": "The shortest distance between an atom of the substrate and one of the film.", "interface_dipole_eV": "How far joining raises the film's levels against the substrate's, from where a common vacuum level puts them."}, "search": ["the learned potential PET-MAD, with D3's dispersion, relaxed 32 placings, and has a work of separation of 1.55 J/m² for this one", "Ag₂SiO₃ ends, before relaxing and in one cell of its face, in Ag, O at 0.7 Å, Ag at 1.6 Å, SiO₂ at 2.3 Å", "Ag₂O ends, before relaxing and in one cell of its face, in Ag, Ag₂O₂ at 1.7 Å (the cut goes through a plane of Ag₂, and leaves it partly filled, with Ag)"], "other_endings": [], "bonding": "shortest distance across 2.22 Å (O–Ag, the film's atom first); contacts within 1.17 times their covalent radii and 0.7 Å of both atoms' shortest: O–Ag 3.1 per nm² at 2.22 Å, Ag–O 6.3 per nm² at 2.24–2.47 Å, Ag–Ag 9.4 per nm² at 2.80–2.89 Å", "structure": {"cell_A": [[4.551, 0.0, 0.0], [0.0, 6.998, 0.0], [0.0, 0.0, 60.48]], "symbols": "Ag O Ag Si O O O O Si Ag O Ag Ag O Ag Si O O O O Si Ag O Ag Ag O Ag Si O O O O Si Ag O Ag Ag O Ag Si O O O O Si Ag O Ag Ag O Ag Si O O O O Si Ag O Ag Ag Ag Ag O O Ag Ag Ag Ag O O Ag Ag Ag Ag O O Ag Ag Ag Ag O O Ag Ag Ag Ag O O Ag Ag Ag Ag O O Ag Ag Ag Ag O O Ag", "substrate_atoms": 60, "positions_from_the_learned_potential_A": [[2.23, 3.84, 6.91], [0.86, 5.48, 6.9], [0.03, 2.42, 8.37], [0.28, 5.89, 8.31], [3.71, 4.68, 8.7], [4.11, 0.31, 8.52], [1.87, 3.05, 9.58], [1.41, 5.72, 9.56], [2.5, 4.51, 9.81], [2.74, 0.87, 10.19], [3.19, 4.66, 11.28], [0.06, 2.83, 11.38], [4.51, 6.36, 11.84], [1.38, 1.08, 12.01], [1.83, 4.43, 12.95], [2.04, 0.98, 13.49], [3.18, 2.18, 13.61], [2.69, 6.54, 13.76], [0.41, 3.96, 14.48], [0.9, 1.32, 14.63], [4.32, 2.52, 14.75], [4.1, 6.07, 15.29], [3.62, 2.43, 16.22], [2.18, 4.16, 16.32], [2.37, 0.66, 16.9], [0.93, 5.93, 17.0], [0.45, 2.57, 17.93], [0.23, 6.01, 18.47], [3.65, 4.82, 18.59], [4.14, 0.46, 18.74], [1.86, 3.04, 19.46], [1.38, 5.68, 19.61], [2.51, 4.48, 19.73], [2.72, 0.93, 20.27], [3.2, 4.57, 21.2], [0.1, 2.84, 21.3], [4.45, 6.33, 21.87], [1.35, 1.07, 21.98], [1.83, 4.43, 22.91], [2.04, 0.98, 23.44], [3.18, 2.18, 23.56], [2.69, 6.54, 23.71], [0.41, 3.96, 24.44], [0.9, 1.32, 24.59], [4.32, 2.52, 24.71], [4.1, 6.07, 25.24], [3.64, 2.42, 26.18], [2.18, 4.16, 26.3], [2.39, 0.67, 26.84], [0.93, 5.95, 26.94], [0.47, 2.53, 27.94], [0.24, 6.0, 28.41], [3.68, 4.77, 28.47], [4.1, 0.41, 28.76], [1.87, 3.1, 29.57], [1.43, 5.71, 29.52], [2.61, 4.55, 29.73], [2.55, 0.99, 30.35], [3.41, 4.75, 31.08], [0.1, 6.64, 31.56], [0.97, 2.31, 53.58], [2.62, 0.39, 52.71], [2.62, 4.23, 52.69], [3.39, 2.31, 53.14], [1.34, 5.81, 52.84], [0.12, 5.81, 51.22], [4.21, 2.3, 51.11], [2.24, 4.06, 49.58], [2.23, 0.55, 49.58], [3.35, 5.8, 49.61], [1.13, 2.31, 49.61], [4.52, 2.3, 47.93], [4.52, 5.79, 47.93], [2.25, 0.54, 46.28], [2.24, 4.05, 46.27], [3.31, 2.3, 46.27], [1.18, 5.8, 46.27], [4.52, 5.8, 44.62], [4.52, 2.3, 44.62], [2.25, 4.04, 42.97], [2.24, 0.55, 42.97], [3.31, 5.8, 42.97], [1.18, 2.3, 42.97], [4.52, 2.3, 41.31], [4.52, 5.79, 41.31], [2.25, 0.54, 39.66], [2.24, 4.05, 39.66], [3.31, 2.3, 39.66], [1.18, 5.8, 39.66], [4.52, 5.8, 38.01], [4.52, 2.3, 38.01], [2.26, 4.04, 36.32], [2.24, 0.55, 36.38], [3.31, 5.8, 36.35], [1.17, 2.3, 36.35], [0.13, 2.34, 34.56], [0.08, 5.87, 34.78], [2.47, 0.64, 33.15], [2.43, 4.09, 33.22], [3.58, 2.34, 32.83], [1.39, 5.91, 33.23], [0.42, 2.72, 31.25]], "relaxed_positions_A": [[2.23, 3.84, 6.91], [0.86, 5.48, 6.9], [0.03, 2.42, 8.37], [0.28, 5.89, 8.31], [3.71, 4.68, 8.7], [4.11, 0.31, 8.52], [1.87, 3.05, 9.58], [1.41, 5.72, 9.56], [2.5, 4.51, 9.81], [2.74, 0.87, 10.19], [3.19, 4.66, 11.28], [0.06, 2.83, 11.38], [4.51, 6.36, 11.84], [1.38, 1.08, 12.01], [1.83, 4.43, 12.95], [2.04, 0.98, 13.49], [3.18, 2.18, 13.61], [2.69, 6.54, 13.76], [0.41, 3.96, 14.48], [0.9, 1.32, 14.63], [4.32, 2.52, 14.75], [4.1, 6.07, 15.29], [3.62, 2.43, 16.22], [2.18, 4.16, 16.32], [2.37, 0.66, 16.9], [0.93, 5.93, 17.0], [0.45, 2.57, 17.93], [0.23, 6.01, 18.47], [3.65, 4.82, 18.59], [4.14, 0.46, 18.74], [1.86, 3.04, 19.46], [1.38, 5.68, 19.61], [2.51, 4.48, 19.73], [2.72, 0.93, 20.27], [3.2, 4.57, 21.2], [0.1, 2.84, 21.3], [4.45, 6.33, 21.87], [1.35, 1.07, 21.98], [1.83, 4.43, 22.91], [2.04, 0.98, 23.44], [3.18, 2.18, 23.56], [2.69, 6.54, 23.71], [0.41, 3.96, 24.44], [0.9, 1.32, 24.59], [4.32, 2.52, 24.71], [4.1, 6.07, 25.24], [3.64, 2.43, 26.18], [2.17, 4.15, 26.29], [2.39, 0.67, 26.85], [0.94, 5.95, 26.93], [0.46, 2.53, 27.96], [0.23, 6.0, 28.4], [3.67, 4.77, 28.46], [4.1, 0.42, 28.72], [1.88, 3.1, 29.56], [1.42, 5.7, 29.51], [2.6, 4.55, 29.72], [2.57, 0.98, 30.34], [3.4, 4.76, 31.08], [0.11, 6.62, 31.57], [0.98, 2.32, 53.56], [2.63, 0.4, 52.69], [2.63, 4.24, 52.68], [3.4, 2.32, 53.13], [1.35, 5.82, 52.82], [0.13, 5.82, 51.2], [4.21, 2.31, 51.09], [2.25, 4.06, 49.57], [2.24, 0.56, 49.56], [3.36, 5.81, 49.6], [1.14, 2.31, 49.59], [4.53, 2.31, 47.91], [4.53, 5.8, 47.91], [2.25, 0.55, 46.26], [2.25, 4.06, 46.26], [3.32, 2.31, 46.26], [1.18, 5.8, 46.26], [4.53, 5.8, 44.6], [4.53, 2.3, 44.6], [2.25, 4.05, 42.95], [2.25, 0.56, 42.95], [3.32, 5.8, 42.95], [1.18, 2.31, 42.95], [4.53, 2.31, 41.3], [4.53, 5.8, 41.3], [2.25, 0.55, 39.65], [2.25, 4.06, 39.64], [3.32, 2.31, 39.64], [1.18, 5.8, 39.64], [4.53, 5.8, 37.99], [4.53, 2.3, 37.99], [2.25, 4.05, 36.31], [2.24, 0.56, 36.37], [3.3, 5.8, 36.36], [1.16, 2.31, 36.32], [0.12, 2.35, 34.55], [0.08, 5.88, 34.79], [2.48, 0.63, 33.11], [2.43, 4.08, 33.24], [3.58, 2.33, 32.8], [1.39, 5.92, 33.24], [0.44, 2.7, 31.24]], "largest_force_eV_per_A": 0.063}, "notes_on_the_results": {"warnings": ["Ag₂O's bare levels, and so the dipole, are those of its partly filled plane, and may be far from a real surface's. So may the line-up, where the crystals hardly bond.", "Alone, the slab of Ag₂SiO₃ has rearranged, moving an atom of Ag by 1.7 Å. Its bare levels are that slab's, and the work is measured against it.", "Alone, the slab of Ag₂O has rearranged, moving an atom of Ag by 1.4 Å. Its bare levels are that slab's, and the work is measured against it."]}, "run_times": ["structure search with the learned potential PET-MAD and D3 (102 atoms): 244 s on 16 vCPUs (AMD EPYC).", "r²SCAN+rVV10 potentials and edges of a bulk crystal in our DFT code, 2 runs (6 to 24 atoms): 4 to 16 s each on 16 vCPUs (AMD EPYC).", "HSE06 band edges of a bulk crystal in our DFT code (24 atoms): 9 s on 60 vCPUs (AMD EPYC).", "HSE06 band edges of a bulk crystal in our DFT code (6 atoms): 6 s on 16 vCPUs (AMD EPYC).", "r²SCAN+rVV10 relaxation of a slab in our DFT code, 3 runs (42 to 102 atoms): 46 to 178 s each on 16 vCPUs (AMD EPYC, Intel Xeon).", "r²SCAN+rVV10 single point of a slab in our DFT code, 3 runs (42 to 102 atoms): 52 to 325 s each on 16 vCPUs (Intel Xeon)."]}